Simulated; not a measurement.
{"series": "Wet etching by H₂PO₄⁻, with 3 further water molecules: B–OSi(OH)₃, with OH or F on the centre", "what_changes": "the number of F groups on the centre", "about": "These values are gathered from the members' own records, and the series may have further members that aren't given here. A pair of members is compared in the methods that have both. The methods disagree on it if two put it in opposite orders, each by more than any stated margin, and it's otherwise too close to tell if one is within that margin. Signs are counted likewise. A percentage is null where the mean size is within the margin. Agreement between methods doesn't show that they're right.", "quantities": [{"quantity": "the free-energy barrier at 25 °C, in kJ/mol, as the largest rise from the separate reactants, their complex or an intermediate", "methods_and_checks": ["Each cluster is a free molecule, whose name gives the bond that breaks after a dash, or as atoms 1 and 2 of its SMILES, and one step's rate isn't a film's etch rate. The functionals' values are def2-TZVPD single points by PySCF 2.15.1, in SMD water unless another continuum is named, on B3LYP-D4's structures, which a learned potential proposed, and with B3LYP-D4's vibrations. Any CCSD(T) is Psi4 1.11's DLPNO, with MP2's correction to the basis limit and ωB97M-V's solvation. The separate reactants are the cluster alone, and the etchant with its waters, each at 1 mol/L but for water, which is pure. Every method's barrier is along the path whose top is the lowest found by ωB97M-V, though it may start from a minimum beside that path, and every method's highest free energy is on that same path, which needn't be the lowest by the other methods. These calculations missed their check against measurements. ωB97M-V's barriers are 13 kJ/mol (17%) off on average for molecules in water, and order 49 of 53 clearly different pairs rightly, but its differences are about as far off as the measured ones are large. Against films' etch rates it's 27 kJ/mol (30%) off for Si, Ge and their compounds, and 44 (54%) too low for metals' oxides. It orders only 24 of 35 clear pairs of films rightly, and wrongly makes nitride faster than silica in dilute HF, and Ge slower than Si in H₂O₂."], "members": [{"member": "B(OH)₂–OSi(OH)₃", "note": "Associative.", "ωB97M-V": 37.0, "PBE0-D3(BJ)": 45.9, "r²SCAN-D4": 42.1, "LC-ωPBE-D3(BJ)": 37.5, "ωB97M-V in C-PCM": 43.5}, {"member": "B(OH)F–OSi(OH)₃", "note": "Associative.", "ωB97M-V": 40.6, "PBE0-D3(BJ)": 42.1, "r²SCAN-D4": 38.6, "LC-ωPBE-D3(BJ)": 46.7, "ωB97M-V in C-PCM": 44.9}, {"member": "BF₂–OSi(OH)₃", "note": "Associative. Its record lists a doubt.", "ωB97M-V": 72.3, "PBE0-D3(BJ)": 72.6, "r²SCAN-D4": 69.3, "LC-ωPBE-D3(BJ)": 77.9, "ωB97M-V in C-PCM": 75.6}], "agreement": {"margin": 4.0, "all methods": {"on_each_member's_sign": {"agree": 3, "disagree": 0}, "on_each_pair's_order": {"agree": 2, "disagree": 0, "too_close_to_tell": 1}}, "PBE0-D3(BJ) against ωB97M-V": {"on_each_member's_sign": {"agree": 3, "disagree": 0}, "on_each_pair's_order": {"agree": 2, "disagree": 0, "too_close_to_tell": 1}, "mean_difference": 3.57, "mean_absolute_difference_as_percent_of_the_mean_size": 7.1, "mean_absolute_difference_in_changes_between_members_as_percent_of_their_mean_size": 24.4}, "r²SCAN-D4 against ωB97M-V": {"on_each_member's_sign": {"agree": 3, "disagree": 0}, "on_each_pair's_order": {"agree": 2, "disagree": 0, "too_close_to_tell": 1}, "mean_difference": 0.0333, "mean_absolute_difference_as_percent_of_the_mean_size": 6.7, "mean_absolute_difference_in_changes_between_members_as_percent_of_their_mean_size": 22.9}, "LC-ωPBE-D3(BJ) against ωB97M-V": {"on_each_member's_sign": {"agree": 3, "disagree": 0}, "on_each_pair's_order": {"agree": 2, "disagree": 0, "too_close_to_tell": 1}, "mean_difference": 4.07, "mean_absolute_difference_as_percent_of_the_mean_size": 8.1, "mean_absolute_difference_in_changes_between_members_as_percent_of_their_mean_size": 15.9}, "ωB97M-V in C-PCM against ωB97M-V": {"on_each_member's_sign": {"agree": 3, "disagree": 0}, "on_each_pair's_order": {"agree": 2, "disagree": 0, "too_close_to_tell": 1}, "mean_difference": 4.7, "mean_absolute_difference_as_percent_of_the_mean_size": 9.4, "mean_absolute_difference_in_changes_between_members_as_percent_of_their_mean_size": 9.1}}}, {"quantity": "the path's highest free energy above the separate reactants at 25 °C, in kJ/mol", "methods_and_checks": ["Each cluster is a free molecule, whose name gives the bond that breaks after a dash, or as atoms 1 and 2 of its SMILES, and one step's rate isn't a film's etch rate. The functionals' values are def2-TZVPD single points by PySCF 2.15.1, in SMD water unless another continuum is named, on B3LYP-D4's structures, which a learned potential proposed, and with B3LYP-D4's vibrations. Any CCSD(T) is Psi4 1.11's DLPNO, with MP2's correction to the basis limit and ωB97M-V's solvation. The separate reactants are the cluster alone, and the etchant with its waters, each at 1 mol/L but for water, which is pure. Every method's barrier is along the path whose top is the lowest found by ωB97M-V, though it may start from a minimum beside that path, and every method's highest free energy is on that same path, which needn't be the lowest by the other methods. These calculations missed their check against measurements. ωB97M-V's barriers are 13 kJ/mol (17%) off on average for molecules in water, and order 49 of 53 clearly different pairs rightly, but its differences are about as far off as the measured ones are large. Against films' etch rates it's 27 kJ/mol (30%) off for Si, Ge and their compounds, and 44 (54%) too low for metals' oxides. It orders only 24 of 35 clear pairs of films rightly, and wrongly makes nitride faster than silica in dilute HF, and Ge slower than Si in H₂O₂."], "members": [{"member": "B(OH)₂–OSi(OH)₃", "ωB97M-V": 33.8, "PBE0-D3(BJ)": 33.4, "r²SCAN-D4": 26.9, "LC-ωPBE-D3(BJ)": 33.2, "ωB97M-V in C-PCM": 31.8}, {"member": "B(OH)F–OSi(OH)₃", "ωB97M-V": 16.8, "PBE0-D3(BJ)": 17.0, "r²SCAN-D4": 11.0, "LC-ωPBE-D3(BJ)": 19.9, "ωB97M-V in C-PCM": 8.3}, {"member": "BF₂–OSi(OH)₃", "ωB97M-V": 10.7, "PBE0-D3(BJ)": 10.0, "r²SCAN-D4": 4.0, "LC-ωPBE-D3(BJ)": 13.3, "ωB97M-V in C-PCM": 6.9}], "agreement": {"margin": 4.0, "all methods": {"on_each_member's_sign": {"agree": 2, "disagree": 0, "too_close_to_tell": 1}, "on_each_pair's_order": {"agree": 2, "disagree": 0, "too_close_to_tell": 1}}, "PBE0-D3(BJ) against ωB97M-V": {"on_each_member's_sign": {"agree": 3, "disagree": 0}, "on_each_pair's_order": {"agree": 3, "disagree": 0}, "mean_difference": -0.3, "mean_absolute_difference_as_percent_of_the_mean_size": 2.1, "mean_absolute_difference_in_changes_between_members_as_percent_of_their_mean_size": 3.9}, "r²SCAN-D4 against ωB97M-V": {"on_each_member's_sign": {"agree": 2, "disagree": 0, "too_close_to_tell": 1}, "on_each_pair's_order": {"agree": 3, "disagree": 0}, "mean_difference": -6.47, "mean_absolute_difference_as_percent_of_the_mean_size": 31.6, "mean_absolute_difference_in_changes_between_members_as_percent_of_their_mean_size": 4.8}, "LC-ωPBE-D3(BJ) against ωB97M-V": {"on_each_member's_sign": {"agree": 3, "disagree": 0}, "on_each_pair's_order": {"agree": 3, "disagree": 0}, "mean_difference": 1.7, "mean_absolute_difference_as_percent_of_the_mean_size": 10.3, "mean_absolute_difference_in_changes_between_members_as_percent_of_their_mean_size": 16.0}, "ωB97M-V in C-PCM against ωB97M-V": {"on_each_member's_sign": {"agree": 3, "disagree": 0}, "on_each_pair's_order": {"agree": 2, "disagree": 0, "too_close_to_tell": 1}, "mean_difference": -4.77, "mean_absolute_difference_as_percent_of_the_mean_size": 23.3, "mean_absolute_difference_in_changes_between_members_as_percent_of_their_mean_size": 28.1}}}]}